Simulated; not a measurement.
{"property": "binding of a point defect to a dislocation", "host": "Cu", "host_structure": "fcc", "dislocation": "1/2⟨110⟩ 60° dislocation", "burgers_vector": "1/2⟨110⟩, 2.52 Å long", "line": "⟨110⟩", "glide_plane": "{111}", "defect": "interstitial N", "series": ["Interstitials at the 1/2⟨110⟩ 60° dislocation in Cu, by defect", "Interstitial N at the dislocations of Cu, by dislocation", "Interstitial N at the 1/2⟨110⟩ 60° dislocation in fcc elements, by host"], "definition": "The defect's energy in the perfect crystal less that at its best place found at the core, each over the same cell without it, so that a positive value means attraction. The defect is defined by the atoms added and removed, and may take any shape.", "cell": "A periodic cell of 630 atoms, 7.6 Å long along the line, has two straight dislocations of opposite sign. Each lies 22 Å from the nearest other, and the cell was strained to cancel its mean normal stresses across the line, which leaves shear stresses of up to 0.9 GPa. Like dislocations repeat every 38 Å on a glide plane, which makes a split or spread core narrower than a lone one. One dislocation takes the defect.", "method": "Plane-wave PAW DFT in our DFT code, at 0 K, with no vibrations or spin–orbit coupling. Every run has a cutoff of 330 eV (the middle of its fade, and below the program's default for many elements), with our DFT code's larger frozen core for Cu, and Gaussian smearing of 0.25 eV. PBEsol relaxed the structures, at its own lattice. The values in r²SCAN and RPBE are single points on those, scaled to each one's own volume. Each supercell's energy follows our DFT code's search for lower electronic states, magnetic ones included. The reference is a perfect supercell of 243 atoms with the same length along the line. Forces are under 0.02 eV/Å, with the atoms over 10 Å across the line from the defect held, on a 1×1×2 k-mesh that is shifted by a quarter step. Half-shifted meshes of 2×3×8 and 3×3×8 in the two cells, run from the same moments with no new search, change PBEsol's binding by -0.07 eV, which is added to each method's value. They also decide between places within 0.08 eV.", "search": "At the core the learned potential PET-MAD made 72 relaxations, from unlike hollows and other places and from random leaps. DFT relaxed 4 structures: the lowest of those. The perfect crystal was searched likewise, with 1 in DFT.", "known_errors": "This kind of calculation narrowly missed its check against measurements. r²SCAN gave 9 of 13 bindings within a factor of 1.5 (median error 18%), while H in Al, N in Fe, O in Ta and Ag in Al were 36 to 70% too weak. Differences between like cases had 13 of 16 signs right, but a median error of 53%, where 50% was allowed. That covers only the hosts Al, Fe, Ni, Cu, Ag, Ta and W. In a test with embedded-atom potentials, this cell bound a vacancy 15% more strongly in Al and 26% more strongly in Cu than a cell over twice as wide. In 5 DFT repeats, a line at least half as long again changed the binding by 0.015 eV (3%) on average. In 11 random cases, a search twice as wide and from another seed changed none by over 0.03 eV (3%). On nine bindings in Al, Cu, Mo and W, eight of them in smaller cells, r²SCAN in VASP differed by 0.012 eV (2%) on average, and by at most 0.035 eV (9%). On 27 in Al, Nb and Ta it differed by 0.029 eV (4%) on average, and most for Fe, whose moments differed too: by 0.12 eV (14%) in Ta, and by 0.23 eV in Nb, where our DFT code found no binding. In 58 tests of r²SCAN, PBEsol and RPBE on small cells, these settings gave forces within 0.5% of those at 600 eV with the default cores.", "binding_energy_eV": {"PBEsol": 0.47, "r²SCAN": 0.48, "RPBE": 0.37}, "agreement": "All find attraction. They span 0.11 eV, or 25% of their mean size.", "by_place": {"about": "PBEsol's binding at each unlike place that it relaxed, on the relaxations' mesh, plus the finer meshes' change of the best place's binding. So the other rows can be 0.1 eV off.", "columns": ["x from the core's middle (Å)", "y", "the clean site's volume (% over the crystal's)", "nearest atoms", "binding (eV)"], "rows": [[-2.5, 2.2, 4.4, "6 Cu at 1.90–1.98 Å", 0.47], [-7.0, 2.3, 3.2, "6 Cu at 1.90–1.98 Å", 0.33], [2.2, 0.4, 1.1, "6 Cu at 1.89–1.95 Å", 0.33], [7.1, 0.6, 2.2, "6 Cu at 1.88–2.13 Å", 0.19]]}, "structures_in_PBEsol": {"about": "Of the main states. Atoms are given in Å from the guest, with z along the line, and at the core y normal to {111}. The crystal's nearest neighbours are 2.52 Å apart. An interstitial's clean site is the six nearest atoms of the clean cell. A Löwdin charge depends on its basis, and suits only a comparison of the two places.", "clean_core": {"atoms_unlike_the_crystal's_by_common_neighbour_analysis_in_2.52_ang_of_line": {"hcp": 6, "other": 5}}, "at_the_core": {"ang_from_the_core's_middle": 3.3, "side": "away from the extra half-plane (stretched)", "clean_site's_Voronoi_volume_percent_over_the_crystal's": 4.4, "nearest_atoms": "6 Cu at 1.90–1.98 Å", "host_atoms_that_moved_over_0.3_bonds": 0, "Lowdin_charge_e": -1.28, "moment_added_to_the_cell_muB": 0.0, "atoms": ["N 0.00 0.00 0.00", "Cu -0.94 -1.04 1.28", "Cu 0.80 1.14 -1.30", "Cu -0.87 -1.02 -1.37", "Cu 0.78 1.12 1.36", "Cu 1.70 -0.97 -0.06", "Cu -1.62 1.13 0.03", "Cu 1.60 -0.96 2.49", "Cu -0.05 3.15 0.12", "Cu -1.57 1.12 -2.51", "Cu 1.61 -0.96 -2.60", "Cu -1.58 1.11 2.57", "Cu -0.84 -3.13 -0.10", "Cu 3.08 1.13 0.09", "Cu -3.20 -0.87 -0.05", "Cu 1.20 -3.06 1.15", "Cu 1.20 -3.06 -1.38"]}, "in_the_perfect_crystal": {"nearest_atoms": "6 Cu at 1.90–1.91 Å", "host_atoms_that_moved_over_0.3_bonds": 0, "Lowdin_charge_e": -1.29, "moment_added_to_the_cell_muB": 0.0, "atoms": ["N 0.00 0.00 0.00", "Cu -0.78 -1.11 -1.34", "Cu 0.78 1.11 1.34", "Cu 0.79 1.10 -1.34", "Cu -0.78 -1.10 1.34", "Cu -1.56 1.10 0.00", "Cu 1.56 -1.10 0.00", "Cu -1.48 1.04 -2.54", "Cu 1.48 -1.04 2.54", "Cu -1.48 1.04 2.54", "Cu 1.48 -1.04 -2.54", "Cu 0.00 3.13 0.00", "Cu 0.00 -3.13 0.00", "Cu -2.95 -1.04 0.00", "Cu 2.95 1.04 0.00"]}}, "run_times": ["PBEsol relaxation of the host alone in the dipole's cell, with a search for lower electronic states, in our DFT code (630 atoms): 127 s on one H100.", "a search of a defect's sites and shapes, with the learned potential PET-MAD, 2 runs (243 to 630 atoms): 422 to 442 s each on 16 vCPUs (AMD EPYC).", "PBEsol relaxation of the defect in the dipole's cell, with a search for lower electronic states, in our DFT code, 3 runs (631 atoms): 114 to 126 s each on one H200.", "PBEsol relaxation of the defect in the dipole's cell, with a search for lower electronic states, in our DFT code (631 atoms): 127 s on one H100.", "PBEsol single point of the host alone in the dipole's cell, on a finer mesh, in our DFT code (630 atoms): 132 s on one H100.", "PBEsol single point of the defect in the dipole's cell, on a finer mesh, in our DFT code (631 atoms): 105 s on one H200.", "r²SCAN single point of the defect in the dipole's cell, with a search for lower electronic states, in our DFT code (631 atoms): 176 s on one H200.", "r²SCAN single point of the host alone in the dipole's cell, with a search for lower electronic states, in our DFT code (630 atoms): 168 s on one H200.", "RPBE single point of the defect in the dipole's cell, with a search for lower electronic states, in our DFT code (631 atoms): 112 s on one H200.", "RPBE single point of the host alone in the dipole's cell, with a search for lower electronic states, in our DFT code (630 atoms): 108 s on one H200.", "PBEsol relaxation of the host alone in the perfect supercell, with a search for lower electronic states, in our DFT code (243 atoms): 452 s on 16 vCPUs (AMD EPYC).", "PBEsol relaxation of the defect in the perfect supercell, with a search for lower electronic states, in our DFT code (244 atoms): 495 s on 16 vCPUs (AMD EPYC).", "PBEsol single point of the host alone in the perfect supercell, on a finer mesh, in our DFT code (243 atoms): 25 s on one H100.", "PBEsol single point of the defect in the perfect supercell, on a finer mesh, in our DFT code (244 atoms): 22 s on one H200.", "r²SCAN single point of the defect in the perfect supercell, with a search for lower electronic states, in our DFT code (244 atoms): 771 s on 16 vCPUs (AMD EPYC).", "r²SCAN single point of the host alone in the perfect supercell, with a search for lower electronic states, in our DFT code (243 atoms): 711 s on 16 vCPUs (AMD EPYC).", "RPBE single point of the defect in the perfect supercell, with a search for lower electronic states, in our DFT code (244 atoms): 499 s on 16 vCPUs (AMD EPYC).", "RPBE single point of the host alone in the perfect supercell, with a search for lower electronic states, in our DFT code (243 atoms): 420 s on 16 vCPUs (AMD EPYC)."]}